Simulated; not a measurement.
{"material": "P6₃/mmc C(0001) on Fm-3m RbH(100)", "family": "metals on semiconductors and insulators", "design": {"substrate": "RbH", "film": "C P6_3/mmc", "fit": 1}, "method": "One abrupt interface between two stoichiometric slabs in vacuum, at 0 K, with the film strained to the substrate. Indices are on the axes of each space group's standard setting. Each crystal was relaxed beforehand in r²SCAN+rVV10 in VASP. The learned potential PET-MAD ranked its faces and endings, and with D3 chose the arrangement, and but for magnetic metals and some other magnets set the film's thinning and inner displacements and each slab's far face, which DFT holds as they are. r²SCAN+rVV10 in our DFT code (PAW, 480 eV, dipole correction) relaxed up to 6 Å on each side of the interface, and the same atoms of each slab alone, for up to three pairs of endings. The values are those of the pair with the highest work of separation less the cost of its two cuts, which is the potential's less what the bare slabs gain in DFT. Band edges are those of the unstrained bulk crystals in HSE06, plus any spin–orbit shift from r²SCAN in VASP, lined up by the atoms' potentials in each slab's middle, and followed to the interface along any field there.", "check_against_measurements": {"summary": "The barriers were compared with published measurements on 249 pairs, whatever face was measured and with a pair's two barriers related by its measured gap, and were 0.45 eV off for electrons and 0.53 for holes (root mean square), with the largest misses on wide gaps. Their differences between two substrates under one metal beat predicting none, though for electrons only narrowly without the gaps of over 5 eV, but those between two metals on one substrate didn't: they were 0.44 eV off against 0.38, though 70% of those measured at 0.2 eV or more had the right sign. The works were compared with those of 62 pairs, mostly from liquid drops on ceramics or glass and then raised by 28% (the median by which the solid metals' calculated surface energies exceed their liquids' measured surface tensions), and were 0.76 J/m² too high on average, most of all on nitrides, SiC and diamond, and their differences were worse than predicting none (1.04 against 0.54 J/m²). The dipole is unchecked. Where two metals' barriers were calculated to differ by 0.65 eV or more, the measured difference was typically a third of that, so a ranking of metals is the calculation's, and may not hold in real contacts. The 25 electron barriers that were calculated at 0.6 eV or less, with 1.5 eV or more for holes, were 0.5 eV too low on average. About a fifth of the library was added after this comparison: most of its magnets, ordered alloys and semimetals, every crystal of over 24 atoms, and those with Pr, Nd or a noble gas. Eleven electron barriers with those metals, seven of them Cr's, were then 0.77 eV off, or 0.43 without Cr on BN, which was 2.2 eV too low. Three more were stopped unfinished.", "properties": {"electron barrier": {"bar": "missed, with an error in a change of substrate of 0.63 eV, against a bar of 0.40 and 1.31 for predicting no change", "least_change_taken_as_resolved": "0.65 eV"}, "hole barrier": {"bar": "missed, with an error in a change of substrate of 0.80 eV, against a bar of 0.40 and 1.71 for predicting no change", "least_change_taken_as_resolved": "0.8 eV"}}, "failed": {"a barrier's change between two metals on one substrate": "an error of 0.44 eV, against a bar of 0.40 and 0.38 for predicting no change", "work of separation": "an error in a change of 1.04 J/m², against a bar of 0.45 and 0.54 for predicting no change"}}, "known_limit": "Against measurements of liquid metals on crystals with a gap, this method's works of separation did worse than predicting no change. They are those of ideal, clean faces, and can be many times the measured ones, above all on diamond, SiC and nitrides. Our DFT code often warns that a k-mesh, which is shifted off Γ, lacks the crystal's symmetry. For 107 bulk crystals with that warning, the HSE06 gaps were within 0.1 eV of VASP's. Its effect on the slabs is untested.", "warnings": ["Nothing tests how far the two crystals would react in time, or whether this interface could be grown. Other faces, endings or oxygen contents can give very different values."], "caution": "Some of these results are doubtful; see the notes after them.", "substrate": {"formula": "RbH", "space_group": "Fm-3m", "lattice_lengths_A": [5.961, 5.961, 5.961], "face": "(100)", "cells_in_the_ending": 1, "outer_planes_before_relaxing": "RbH, RbH at 3.0 Å", "on_the_relaxed_bare_face": "each element's outermost atom lies at a depth of 0.0 Å for Rb and 0.1 Å for H", "hse06_gap_eV": 3.9, "r2scan_rvv10_gap_without_spin_orbit_coupling_eV": 3.24, "spin_orbit_coupling_included": true, "bare_ionisation_energy_eV": 3.99, "bare_electron_affinity_eV": 0.09}, "film": {"formula": "C", "space_group": "P6_3/mmc", "lattice_lengths_A": [2.456, 2.456, 6.64], "face": "(0001)", "cells_in_the_ending": 1, "outer_planes_before_relaxing": "C₂, C₂ at 3.3 Å", "note": "The lattice lengths are the unstrained crystal's, and the bare levels the strained film's.", "bare_work_function_eV": 4.37}, "fit": "10 cells of C(0001) on 3 of RbH(100), with [1-100] along [011], in 53.3 Å² and 122 atoms; the film is strained by +3.0% and −0.9% in the plane and +0.3% along its normal", "values": {"electron_barrier_eV": 3.38, "hole_barrier_eV": 0.52, "work_of_separation_J_per_m2": 0.24, "shortest_distance_across_A": 3.53, "interface_dipole_eV": 0.9}, "standard_errors": {"electron_barrier_eV": 0.18, "hole_barrier_eV": 0.18, "interface_dipole_eV": 0.18}, "definitions": {"electron_barrier_eV": "The substrate's conduction edge less the Fermi level.", "hole_barrier_eV": "The Fermi level less the substrate's valence edge.", "work_of_separation_J_per_m2": "The energy to part the interface into two relaxed slabs, with the film still strained.", "shortest_distance_across_A": "The shortest distance between an atom of the substrate and one of the film.", "interface_dipole_eV": "How far joining raises the film's levels against the substrate's, from where a common vacuum level puts them.", "standard_errors": "Rough allowances for tied endings, a field in a slab, charge in r²SCAN's bands or a semimetal's gap on the k-mesh. They aren't statistical, and leave out the method's own error."}, "search": ["the learned potential PET-MAD, with D3's dispersion, relaxed 32 placings, and has a work of separation of 0.19 J/m² for this one", "RbH ends, before relaxing and in one cell of its face, in RbH, RbH at 3.0 Å", "C ends, before relaxing and in one cell of its face, in C₂, C₂ at 3.3 Å"], "other_endings": [], "bonding": "shortest distance across 3.53 Å (C–Rb, the film's atom first); contacts within 1.17 times their covalent radii and 0.7 Å of both atoms' shortest: none", "structure": {"cell_A": [[4.215, 0.0, 0.0], [0.0, 12.644, 0.0], [0.0, 0.0, 46.08]], "symbols": "Rb H Rb H Rb H Rb H Rb H Rb H Rb H Rb H Rb H Rb H Rb H Rb H Rb H Rb H Rb H Rb H Rb H Rb H Rb H Rb H Rb H C C C C C C C C C C C C C C C C C C C C C C C C C C C C C C C C C C C C C C C C C C C C C C C C C C C C C C C C C C C C C C C C C C C C C C C C C C C C C C C C", "substrate_atoms": 42, "positions_from_the_learned_potential_A": [[4.21, 12.64, 7.07], [2.1, 2.1, 7.14], [2.12, 2.12, 10.05], [4.21, 0.0, 10.03], [0.0, 0.0, 13.03], [2.11, 2.11, 13.03], [2.11, 2.11, 16.01], [0.0, 0.0, 16.01], [0.0, 0.0, 18.99], [2.11, 2.11, 18.99], [2.12, 2.11, 22.02], [0.01, 12.64, 21.88], [0.02, 12.64, 25.08], [2.12, 2.11, 24.82], [4.21, 4.21, 7.07], [2.1, 6.32, 7.14], [2.12, 6.33, 10.05], [4.21, 4.22, 10.03], [0.0, 4.21, 13.03], [2.11, 6.32, 13.03], [2.11, 6.32, 16.01], [0.0, 4.21, 16.01], [0.0, 4.21, 18.99], [2.11, 6.32, 18.99], [2.12, 6.32, 22.02], [0.01, 4.21, 21.88], [0.01, 4.22, 25.09], [2.13, 6.32, 24.83], [4.21, 8.43, 7.07], [2.1, 10.53, 7.14], [2.12, 10.55, 10.05], [4.21, 8.43, 10.03], [0.0, 8.43, 13.03], [2.11, 10.54, 13.03], [2.11, 10.54, 16.01], [0.0, 8.43, 16.01], [0.0, 8.43, 18.99], [2.11, 10.54, 18.99], [2.12, 10.54, 22.02], [0.01, 8.43, 21.88], [0.02, 8.43, 25.06], [2.13, 10.53, 24.82], [2.92, 8.32, 39.01], [0.12, 8.32, 39.01], [2.88, 8.33, 35.49], [3.58, 9.6, 35.49], [2.9, 8.34, 31.99], [0.1, 8.34, 31.99], [2.85, 8.33, 28.6], [3.55, 9.59, 28.6], [2.92, 10.85, 39.01], [0.12, 10.85, 39.01], [2.88, 10.86, 35.49], [3.58, 12.13, 35.49], [2.9, 10.87, 31.99], [0.1, 10.87, 31.99], [2.85, 10.86, 28.6], [3.55, 12.12, 28.61], [0.81, 9.59, 39.01], [2.23, 9.59, 39.01], [0.77, 9.6, 35.49], [1.47, 10.86, 35.49], [0.8, 9.6, 31.99], [2.21, 9.6, 31.99], [0.74, 9.59, 28.6], [1.44, 10.86, 28.6], [2.92, 0.74, 39.01], [0.12, 0.74, 39.01], [2.88, 0.75, 35.49], [3.58, 2.01, 35.49], [2.9, 0.75, 31.99], [0.1, 0.75, 31.99], [2.85, 0.74, 28.6], [3.55, 2.01, 28.6], [0.81, 12.12, 39.01], [2.23, 12.12, 39.01], [0.77, 12.13, 35.49], [1.47, 0.75, 35.49], [0.8, 12.13, 31.99], [2.21, 12.13, 31.99], [0.74, 12.12, 28.61], [1.44, 0.74, 28.6], [2.92, 3.27, 39.01], [0.12, 3.27, 39.01], [2.88, 3.28, 35.49], [3.58, 4.54, 35.49], [2.9, 3.28, 31.99], [0.1, 3.28, 31.99], [2.85, 3.27, 28.6], [3.55, 4.54, 28.61], [0.81, 2.0, 39.01], [2.23, 2.0, 39.01], [0.77, 2.01, 35.49], [1.47, 3.28, 35.49], [0.8, 2.01, 31.99], [2.21, 2.01, 31.99], [0.74, 2.01, 28.6], [1.44, 3.27, 28.6], [2.92, 5.79, 39.01], [0.12, 5.79, 39.01], [2.88, 5.8, 35.49], [3.58, 7.07, 35.49], [2.9, 5.81, 31.99], [0.1, 5.81, 31.99], [2.85, 5.8, 28.6], [3.55, 7.06, 28.6], [0.81, 4.53, 39.01], [2.23, 4.53, 39.01], [0.77, 4.54, 35.49], [1.47, 5.8, 35.49], [0.8, 4.54, 31.99], [2.21, 4.54, 31.99], [0.74, 4.54, 28.6], [1.44, 5.8, 28.6], [0.81, 7.06, 39.01], [2.23, 7.06, 39.01], [0.77, 7.07, 35.49], [1.47, 8.33, 35.49], [0.8, 7.07, 31.99], [2.21, 7.07, 31.99], [0.74, 7.06, 28.6], [1.44, 8.33, 28.6]], "relaxed_positions_A": [[4.21, 12.64, 7.07], [2.1, 2.1, 7.14], [2.12, 2.12, 10.05], [4.21, 0.0, 10.03], [0.0, 0.0, 13.03], [2.11, 2.11, 13.03], [2.11, 2.11, 16.01], [0.0, 0.0, 16.01], [0.0, 0.0, 18.99], [2.11, 2.11, 18.99], [2.11, 2.11, 22.01], [0.0, 12.65, 22.04], [0.01, 12.65, 25.05], [2.12, 2.11, 25.0], [4.21, 4.21, 7.07], [2.1, 6.32, 7.14], [2.12, 6.33, 10.05], [4.21, 4.22, 10.03], [0.0, 4.21, 13.03], [2.11, 6.32, 13.03], [2.11, 6.32, 16.01], [0.0, 4.21, 16.01], [0.0, 4.21, 18.99], [2.11, 6.32, 18.99], [2.11, 6.32, 22.02], [0.0, 4.21, 22.03], [0.01, 4.21, 25.04], [2.12, 6.32, 25.0], [4.21, 8.43, 7.07], [2.1, 10.53, 7.14], [2.12, 10.55, 10.05], [4.21, 8.43, 10.03], [0.0, 8.43, 13.03], [2.11, 10.54, 13.03], [2.11, 10.54, 16.01], [0.0, 8.43, 16.01], [0.0, 8.43, 18.99], [2.11, 10.54, 18.99], [2.11, 10.53, 22.02], [0.0, 8.43, 22.04], [0.01, 8.43, 25.06], [2.12, 10.53, 25.0], [2.74, 8.33, 38.77], [-0.06, 8.33, 38.77], [2.7, 8.34, 35.25], [3.4, 9.61, 35.25], [2.96, 8.34, 31.88], [0.16, 8.34, 31.88], [2.83, 8.33, 28.47], [3.52, 9.59, 28.48], [2.74, 10.86, 38.77], [-0.06, 10.86, 38.77], [2.7, 10.87, 35.25], [3.4, 12.14, 35.25], [2.96, 10.87, 31.88], [0.16, 10.87, 31.88], [2.82, 10.86, 28.48], [3.52, 12.12, 28.48], [0.64, 9.6, 38.77], [2.05, 9.6, 38.77], [0.6, 9.61, 35.25], [1.29, 10.87, 35.25], [0.85, 9.61, 31.88], [2.26, 9.61, 31.88], [0.72, 9.59, 28.48], [1.42, 10.86, 28.48], [2.74, 0.75, 38.77], [-0.06, 0.75, 38.77], [2.7, 0.76, 35.25], [3.4, 2.02, 35.25], [2.96, 0.75, 31.88], [0.16, 0.76, 31.88], [2.82, 0.74, 28.47], [3.52, 2.01, 28.48], [0.64, 12.13, 38.77], [2.05, 12.13, 38.77], [0.6, 12.14, 35.25], [1.29, 0.76, 35.25], [0.85, 12.14, 31.88], [2.26, 12.13, 31.88], [0.72, 12.12, 28.49], [1.41, 0.74, 28.48], [2.74, 3.28, 38.77], [-0.06, 3.28, 38.77], [2.7, 3.29, 35.25], [3.4, 4.55, 35.25], [2.96, 3.28, 31.88], [0.16, 3.28, 31.88], [2.82, 3.27, 28.48], [3.52, 4.54, 28.48], [0.64, 2.01, 38.77], [2.05, 2.01, 38.77], [0.6, 2.02, 35.25], [1.29, 3.29, 35.25], [0.85, 2.02, 31.88], [2.26, 2.02, 31.88], [0.72, 2.01, 28.48], [1.41, 3.27, 28.48], [2.74, 5.81, 38.77], [-0.06, 5.81, 38.77], [2.7, 5.82, 35.25], [3.4, 7.08, 35.25], [2.96, 5.81, 31.88], [0.16, 5.81, 31.88], [2.82, 5.8, 28.48], [3.52, 7.06, 28.48], [0.64, 4.54, 38.77], [2.05, 4.54, 38.77], [0.6, 4.55, 35.25], [1.29, 5.82, 35.25], [0.85, 4.55, 31.88], [2.26, 4.55, 31.88], [0.72, 4.54, 28.49], [1.41, 5.8, 28.48], [0.64, 7.07, 38.77], [2.05, 7.07, 38.77], [0.6, 7.08, 35.25], [1.29, 8.34, 35.25], [0.85, 7.08, 31.88], [2.26, 7.08, 31.88], [0.72, 7.06, 28.48], [1.41, 8.33, 28.48]], "largest_force_eV_per_A": 0.073}, "notes_on_the_results": {"warnings": ["C has few states at its Fermi level, which its faces, strain or doping can therefore move, and it's calculated without spin–orbit coupling. On this k-mesh its slab shows a gap of 0.36 eV, within which that level is unsure, and the standard errors allow half of it."]}, "run_times": ["structure search with the learned potential PET-MAD and D3 (122 atoms): 620 s on 16 vCPUs (AMD EPYC).", "r²SCAN+rVV10 potentials and edges of a bulk crystal in our DFT code (2 atoms): 5 s on 16 vCPUs (AMD EPYC).", "HSE06 band edges of a bulk crystal in our DFT code (2 atoms): 5 s on 16 vCPUs (AMD EPYC).", "r²SCAN+rVV10 relaxation of a slab in our DFT code, 3 runs (42 to 122 atoms): 33 to 368 s each on 16 vCPUs (AMD EPYC).", "r²SCAN+rVV10 single point of a slab in our DFT code (122 atoms): 167 s on 60 vCPUs (AMD EPYC).", "r²SCAN+rVV10 single point of a slab in our DFT code, 2 runs (42 to 80 atoms): 114 to 119 s each on 16 vCPUs (AMD EPYC)."]}